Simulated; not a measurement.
{"material": "R-3m MgAl₂Se₄(0001) on I4₁/amd TiO₂(101)", "family": "junctions of semiconductors and insulators", "design": {"substrate": "TiO2 I4_1/amd", "film": "MgAl2Se4", "fit": 1}, "method": "One abrupt interface between two stoichiometric slabs in vacuum, at 0 K, with the film strained to the substrate. Indices are on the axes of each space group's standard setting. Each crystal was relaxed beforehand in r²SCAN+rVV10 in VASP. The learned potential PET-MAD ranked its faces and endings, and with D3 chose the arrangement, and but for magnetic metals and some other magnets set the film's thinning and inner displacements and each slab's far face, which DFT holds as they are. r²SCAN+rVV10 in our DFT code (PAW, 480 eV, dipole correction) relaxed up to 6 Å on each side of the interface, and the same atoms of each slab alone, for up to three pairs of endings. The values are those of the pair with the highest work of separation less the cost of its two cuts, which is the potential's less what the bare slabs gain in DFT. Band edges are those of the unstrained bulk crystals in HSE06, plus any spin–orbit shift from r²SCAN in VASP, lined up by the atoms' potentials in each slab's middle, and followed to the interface along any field there.", "check_against_measurements": {"summary": "The valence offsets were compared with published measurements on 103 pairs, whatever face was measured, and the conduction offsets on 40, many of them derived from measured gaps. They were 0.91 and 0.93 eV off (root mean square). Half of the valence offsets were within 0.38 eV, but 19 missed by over 1 eV, and the worst by 3.9 eV. Sorted afterwards, those with a face that is said to be made neutral by a partly filled plane, or with a warning of a field, did no better than predicting no change, and those with a gap of over 6 eV were about 1.2 eV off. The work and the dipole are unchecked. About a fifth of the library was added after this comparison: most of its magnets, ordered alloys and semimetals, every crystal of over 24 atoms, and those with Pr, Nd or a noble gas.", "properties": {"valence offset": {"bar": "missed, with a mean error in a change of 0.92 eV, against a bar of 0.35 and 1.76 for predicting no change", "least_change_taken_as_resolved": "0.95 eV"}, "conduction offset": {"bar": "missed, with a mean error in a change of 0.70 eV, against a bar of 0.35 and 1.42 for predicting no change", "least_change_taken_as_resolved": "0.95 eV"}}}, "known_limit": "Our DFT code often warns that a k-mesh, which is shifted off Γ, lacks the crystal's symmetry. For 107 bulk crystals with that warning, the HSE06 gaps were within 0.1 eV of VASP's. Its effect on the slabs is untested.", "warnings": ["Nothing tests how far the two crystals would react in time, or whether this interface could be grown. Other faces, endings or oxygen contents can give very different values."], "caution": "Some of these results are doubtful; see the notes after them.", "substrate": {"formula": "TiO2", "space_group": "I4_1/amd", "lattice_lengths_A": [3.785, 3.785, 9.516], "face": "(101)", "cells_in_the_ending": 1, "outer_planes_before_relaxing": "O, TiO at 0.8 Å, TiO at 1.5 Å, O at 2.3 Å", "on_the_relaxed_bare_face": "each element's outermost atom lies at a depth of 0.0 Å for O and 0.8 Å for Ti", "hse06_gap_eV": 3.59, "r2scan_rvv10_gap_without_spin_orbit_coupling_eV": 2.48, "spin_orbit_coupling_included": false, "bare_ionisation_energy_eV": 8.53, "bare_electron_affinity_eV": 4.94}, "film": {"formula": "MgAl2Se4", "space_group": "R-3m", "lattice_lengths_A": [3.874, 3.874, 38.571], "face": "(0001)", "cells_in_the_ending": 1, "outer_planes_before_relaxing": "Se, Al at 1.1 Å", "on_the_relaxed_bare_face": "each element's outermost atom lies at a depth of 0.0 Å for Se, 1.1 Å for Al and 4.8 Å for Mg", "note": "The lattice lengths are the unstrained crystal's, and the bare levels the strained film's.", "hse06_gap_eV": 1.96, "r2scan_rvv10_gap_without_spin_orbit_coupling_eV": 1.75, "spin_orbit_coupling_included": true, "bare_ionisation_energy_eV": 5.38, "bare_electron_affinity_eV": 3.42}, "fit": "6 cells of MgAl₂Se₄(0001) on 4 of TiO₂(101), with [1-210] along [010], in 77.5 Å² and 228 atoms; the film is strained by +1.8% and −2.3% in the plane and +0.5% along its normal", "values": {"valence_offset_eV": 2.99, "conduction_offset_eV": 1.36, "work_of_separation_J_per_m2": 0.24, "shortest_distance_across_A": 3.03, "interface_dipole_eV": -0.16, "alignment": "staggered (type II), with the lower conduction edge in TiO₂ and the higher valence edge in MgAl₂Se₄"}, "standard_errors": {"valence_offset_eV": 0.2, "conduction_offset_eV": 0.2, "interface_dipole_eV": 0.2}, "definitions": {"valence_offset_eV": "The film's valence edge less the substrate's.", "conduction_offset_eV": "The film's conduction edge less the substrate's.", "work_of_separation_J_per_m2": "The energy to part the interface into two relaxed slabs, with the film still strained.", "shortest_distance_across_A": "The shortest distance between an atom of the substrate and one of the film.", "interface_dipole_eV": "How far joining raises the film's levels against the substrate's, from where a common vacuum level puts them.", "standard_errors": "Rough allowances for tied endings, a field in a slab, charge in r²SCAN's bands or a semimetal's gap on the k-mesh. They aren't statistical, and leave out the method's own error."}, "search": ["the learned potential PET-MAD, with D3's dispersion, relaxed 32 placings, and has a work of separation of 0.27 J/m² for this one", "TiO₂ ends, before relaxing and in one cell of its face, in O, TiO at 0.8 Å, TiO at 1.5 Å, O at 2.3 Å", "MgAl₂Se₄ ends, before relaxing and in one cell of its face, in Se, Al at 1.1 Å"], "other_endings": [], "bonding": "shortest distance across 3.03 Å (Se–O, the film's atom first); contacts within 1.17 times their covalent radii and 0.7 Å of both atoms' shortest: none", "structure": {"cell_A": [[3.785, 0.0, 0.0], [0.0, 20.483, 0.0], [0.0, 0.0, 60.48]], "symbols": "O Ti O O Ti O O Ti O O Ti O O Ti O O Ti O O Ti O O Ti O O Ti O O Ti O O Ti O O Ti O O Ti O O Ti O O Ti O O Ti O O Ti O O Ti O O Ti O O Ti O O Ti O O Ti O O Ti O O Ti O O Ti O O Ti O O Ti O O Ti O O Ti O O Ti O O Ti O O Ti O O Ti O O Ti O O Ti O O Ti O O Ti O O Ti O O Ti O O Ti O O Ti O O Ti O O Ti O O Ti O O Ti O O Ti O O Ti O O Ti O Se Al Se Mg Se Al Se Se Al Se Mg Se Al Se Se Al Se Mg Se Al Se Se Al Se Mg Se Al Se Se Al Se Mg Se Al Se Se Al Se Mg Se Al Se Se Al Se Mg Se Al Se Se Al Se Mg Se Al Se Se Al Se Mg Se Al Se Se Al Se Mg Se Al Se Se Al Se Mg Se Al Se Se Al Se Mg Se Al Se", "substrate_atoms": 144, "positions_from_the_learned_potential_A": [[3.78, 0.95, 7.73], [3.78, 2.56, 8.58], [1.89, 3.06, 8.36], [3.78, 4.52, 9.13], [1.88, 4.89, 9.15], [3.78, 1.63, 10.09], [1.89, 4.5, 11.19], [0.0, 1.14, 11.98], [1.89, 1.54, 12.11], [3.79, 3.02, 12.67], [1.89, 3.39, 12.81], [3.79, 0.11, 13.54], [1.89, 3.05, 14.72], [1.89, 4.9, 15.45], [1.89, 0.14, 15.6], [3.79, 1.62, 16.18], [1.89, 1.99, 16.33], [1.89, 3.83, 17.06], [1.89, 1.65, 18.23], [1.89, 3.5, 18.97], [3.79, 3.86, 19.11], [3.79, 0.22, 19.7], [1.89, 0.59, 19.85], [1.89, 2.43, 20.58], [1.89, 0.25, 21.75], [1.89, 2.1, 22.48], [0.0, 2.45, 22.61], [1.89, 3.93, 23.18], [3.77, 4.33, 23.29], [1.91, 0.98, 24.11], [0.0, 3.84, 25.19], [1.93, 0.59, 26.13], [0.03, 0.96, 26.18], [1.92, 2.42, 26.95], [0.03, 2.93, 26.71], [0.05, 4.55, 27.54], [1.89, 6.07, 7.73], [1.89, 7.68, 8.58], [3.78, 8.18, 8.36], [1.89, 9.64, 9.13], [3.78, 10.01, 9.15], [1.89, 6.75, 10.09], [3.78, 9.62, 11.19], [1.9, 6.26, 11.98], [0.0, 6.66, 12.11], [1.89, 8.14, 12.67], [3.79, 8.51, 12.81], [1.89, 5.23, 13.54], [3.79, 8.17, 14.72], [3.79, 10.02, 15.45], [3.79, 5.26, 15.6], [1.89, 6.74, 16.18], [3.79, 7.11, 16.33], [3.79, 8.95, 17.06], [3.79, 6.77, 18.23], [3.79, 8.62, 18.97], [1.89, 8.99, 19.11], [1.89, 5.34, 19.7], [3.79, 5.71, 19.85], [3.79, 7.55, 20.58], [3.79, 5.38, 21.75], [3.79, 7.22, 22.48], [1.89, 7.57, 22.61], [3.78, 9.06, 23.19], [1.91, 9.46, 23.31], [0.0, 6.09, 24.11], [1.88, 8.97, 25.21], [0.0, 5.72, 26.11], [1.89, 6.09, 26.15], [3.77, 7.54, 26.93], [1.88, 8.04, 26.72], [1.86, 9.65, 27.58], [3.78, 11.19, 7.73], [3.78, 12.8, 8.58], [1.89, 13.3, 8.36], [3.78, 14.76, 9.13], [1.88, 15.13, 9.15], [3.78, 11.87, 10.09], [1.89, 14.74, 11.19], [0.0, 11.38, 11.98], [1.89, 11.78, 12.11], [3.79, 13.26, 12.67], [1.89, 13.63, 12.81], [3.79, 10.35, 13.54], [1.89, 13.29, 14.72], [1.89, 15.14, 15.45], [1.89, 10.38, 15.6], [3.79, 11.86, 16.18], [1.89, 12.23, 16.33], [1.89, 14.07, 17.06], [1.89, 11.9, 18.23], [1.89, 13.74, 18.97], [3.79, 14.11, 19.11], [3.79, 10.46, 19.7], [1.89, 10.83, 19.85], [1.89, 12.67, 20.58], [1.89, 10.5, 21.75], [1.89, 12.34, 22.48], [0.0, 12.69, 22.61], [1.9, 14.18, 23.19], [0.03, 14.58, 23.29], [1.89, 11.22, 24.11], [3.78, 14.08, 25.19], [1.87, 10.83, 26.14], [3.76, 11.21, 26.18], [1.87, 12.66, 26.95], [3.76, 13.17, 26.71], [3.75, 14.78, 27.55], [1.89, 16.31, 7.73], [1.89, 17.92, 8.58], [3.78, 18.42, 8.36], [1.89, 19.88, 9.13], [3.78, 20.26, 9.15], [1.89, 16.99, 10.09], [3.78, 19.86, 11.19], [1.9, 16.5, 11.98], [0.0, 16.9, 12.11], [1.89, 18.38, 12.67], [3.79, 18.75, 12.81], [1.89, 15.47, 13.54], [3.79, 18.42, 14.72], [3.79, 20.26, 15.45], [3.79, 15.51, 15.6], [1.89, 16.98, 16.18], [3.79, 17.35, 16.33], [3.79, 19.19, 17.06], [3.79, 17.02, 18.23], [3.79, 18.86, 18.97], [1.89, 19.23, 19.11], [1.89, 15.58, 19.7], [3.79, 15.95, 19.85], [3.79, 17.79, 20.58], [3.79, 15.62, 21.75], [3.79, 17.46, 22.48], [1.9, 17.81, 22.61], [0.01, 19.3, 23.18], [1.91, 19.7, 23.3], [0.01, 16.33, 24.11], [1.9, 19.21, 25.2], [3.78, 15.95, 26.11], [1.9, 16.32, 26.16], [0.02, 17.78, 26.91], [1.91, 18.28, 26.71], [1.94, 19.89, 27.57], [3.02, 6.46, 52.75], [1.13, 5.3, 51.69], [1.12, 5.19, 49.41], [3.02, 6.36, 47.97], [3.02, 4.12, 46.53], [1.12, 7.49, 44.25], [3.02, 6.32, 43.19], [3.02, 4.13, 39.84], [3.02, 6.38, 38.78], [3.02, 6.33, 36.49], [1.12, 7.5, 35.05], [1.11, 5.26, 33.63], [1.07, 5.12, 31.34], [1.16, 7.38, 30.26], [1.13, 3.04, 52.75], [3.02, 1.89, 51.69], [3.02, 1.78, 49.41], [1.12, 2.95, 47.97], [1.12, 0.71, 46.53], [3.02, 4.07, 44.25], [1.13, 2.91, 43.19], [1.12, 0.72, 39.84], [1.13, 2.97, 38.78], [1.12, 2.91, 36.49], [3.02, 4.09, 35.05], [3.01, 1.84, 33.66], [2.93, 1.72, 31.38], [2.94, 3.95, 30.34], [3.02, 20.11, 52.75], [1.13, 18.96, 51.69], [1.12, 18.85, 49.41], [3.02, 20.02, 47.97], [3.02, 17.78, 46.53], [1.12, 0.66, 44.25], [3.02, 19.98, 43.19], [3.02, 17.79, 39.84], [3.02, 20.04, 38.78], [3.02, 19.98, 36.49], [1.12, 0.67, 35.05], [1.12, 18.91, 33.6], [1.08, 18.81, 31.31], [1.04, 0.6, 30.31], [1.13, 16.7, 52.75], [3.02, 15.54, 51.69], [3.02, 15.43, 49.41], [1.12, 16.6, 47.97], [1.12, 14.36, 46.53], [3.02, 17.73, 44.25], [1.13, 16.57, 43.19], [1.12, 14.37, 39.84], [1.13, 16.62, 38.78], [1.12, 16.57, 36.49], [3.02, 17.74, 35.05], [3.03, 15.5, 33.62], [3.07, 15.37, 31.33], [2.98, 17.63, 30.27], [3.02, 13.29, 52.75], [1.13, 12.13, 51.69], [1.12, 12.02, 49.41], [3.02, 13.19, 47.97], [3.02, 10.95, 46.53], [1.12, 14.31, 44.25], [3.02, 13.15, 43.19], [3.02, 10.96, 39.84], [3.02, 13.21, 38.78], [3.02, 13.15, 36.49], [1.12, 14.33, 35.05], [1.14, 12.08, 33.64], [1.2, 11.96, 31.36], [1.2, 14.2, 30.31], [1.13, 9.87, 52.75], [3.02, 8.71, 51.69], [3.02, 8.61, 49.41], [1.12, 9.78, 47.97], [1.12, 7.54, 46.53], [3.02, 10.9, 44.25], [1.13, 9.74, 43.19], [1.12, 7.54, 39.84], [1.13, 9.8, 38.78], [1.12, 9.74, 36.49], [3.02, 10.91, 35.05], [3.02, 8.66, 33.59], [3.06, 8.57, 31.3], [3.1, 10.83, 30.29]], "relaxed_positions_A": [[3.78, 0.95, 7.73], [3.78, 2.56, 8.58], [1.89, 3.06, 8.36], [3.78, 4.52, 9.13], [1.88, 4.89, 9.15], [3.78, 1.63, 10.09], [1.89, 4.5, 11.19], [0.0, 1.14, 11.98], [1.89, 1.54, 12.11], [3.79, 3.02, 12.67], [1.89, 3.39, 12.81], [3.79, 0.11, 13.54], [1.89, 3.05, 14.72], [1.89, 4.9, 15.45], [1.89, 0.14, 15.6], [3.79, 1.62, 16.18], [1.89, 1.99, 16.33], [1.89, 3.83, 17.06], [1.89, 1.65, 18.23], [1.89, 3.5, 18.97], [3.79, 3.86, 19.11], [3.79, 0.22, 19.7], [1.89, 0.59, 19.85], [1.89, 2.43, 20.58], [1.89, 0.25, 21.75], [1.89, 2.1, 22.48], [0.0, 2.45, 22.6], [1.89, 3.94, 23.19], [3.79, 4.34, 23.31], [1.91, 0.98, 24.11], [0.0, 3.85, 25.2], [1.93, 0.61, 26.14], [0.03, 0.98, 26.17], [1.92, 2.43, 26.94], [0.03, 2.95, 26.73], [0.05, 4.57, 27.54], [1.89, 6.07, 7.73], [1.89, 7.68, 8.58], [3.78, 8.18, 8.36], [1.89, 9.64, 9.13], [3.78, 10.01, 9.15], [1.89, 6.75, 10.09], [3.78, 9.62, 11.19], [1.9, 6.26, 11.98], [0.0, 6.66, 12.11], [1.89, 8.14, 12.67], [3.79, 8.51, 12.81], [1.89, 5.23, 13.54], [3.79, 8.17, 14.72], [3.79, 10.02, 15.45], [3.79, 5.26, 15.6], [1.89, 6.74, 16.18], [3.79, 7.11, 16.33], [3.79, 8.95, 17.06], [3.79, 6.77, 18.23], [3.79, 8.62, 18.97], [1.89, 8.99, 19.11], [1.89, 5.34, 19.7], [3.79, 5.71, 19.85], [3.79, 7.55, 20.58], [3.79, 5.38, 21.75], [3.79, 7.22, 22.48], [1.89, 7.58, 22.61], [3.78, 9.06, 23.2], [1.89, 9.47, 23.32], [0.0, 6.1, 24.1], [1.88, 8.98, 25.22], [0.0, 5.74, 26.11], [1.89, 6.11, 26.15], [3.77, 7.55, 26.92], [1.88, 8.06, 26.75], [1.86, 9.68, 27.58], [3.78, 11.19, 7.73], [3.78, 12.8, 8.58], [1.89, 13.3, 8.36], [3.78, 14.76, 9.13], [1.88, 15.13, 9.15], [3.78, 11.87, 10.09], [1.89, 14.74, 11.19], [0.0, 11.38, 11.98], [1.89, 11.78, 12.11], [3.79, 13.26, 12.67], [1.89, 13.63, 12.81], [3.79, 10.35, 13.54], [1.89, 13.29, 14.72], [1.89, 15.14, 15.45], [1.89, 10.38, 15.6], [3.79, 11.86, 16.18], [1.89, 12.23, 16.33], [1.89, 14.07, 17.06], [1.89, 11.9, 18.23], [1.89, 13.74, 18.97], [3.79, 14.11, 19.11], [3.79, 10.46, 19.7], [1.89, 10.83, 19.85], [1.89, 12.67, 20.58], [1.89, 10.5, 21.75], [1.89, 12.34, 22.48], [-0.0, 12.69, 22.61], [1.89, 14.18, 23.19], [0.0, 14.58, 23.31], [1.88, 11.22, 24.11], [3.79, 14.09, 25.2], [1.86, 10.85, 26.14], [3.76, 11.23, 26.17], [1.87, 12.67, 26.94], [3.76, 13.18, 26.74], [3.74, 14.8, 27.55], [1.89, 16.31, 7.73], [1.89, 17.92, 8.58], [3.78, 18.42, 8.36], [1.89, 19.88, 9.13], [3.78, 20.26, 9.15], [1.89, 16.99, 10.09], [3.78, 19.86, 11.19], [1.9, 16.5, 11.98], [0.0, 16.9, 12.11], [1.89, 18.38, 12.67], [3.79, 18.75, 12.81], [1.89, 15.47, 13.54], [3.79, 18.42, 14.72], [3.79, 20.26, 15.45], [3.79, 15.51, 15.6], [1.89, 16.98, 16.18], [3.79, 17.35, 16.33], [3.79, 19.19, 17.06], [3.79, 17.02, 18.23], [3.79, 18.86, 18.97], [1.89, 19.23, 19.11], [1.89, 15.58, 19.7], [3.79, 15.95, 19.85], [3.79, 17.79, 20.58], [3.79, 15.62, 21.75], [3.79, 17.46, 22.48], [1.9, 17.82, 22.61], [0.0, 19.3, 23.19], [1.9, 19.71, 23.32], [0.0, 16.34, 24.1], [1.91, 19.22, 25.21], [3.79, 15.97, 26.12], [1.9, 16.34, 26.16], [0.02, 17.79, 26.9], [1.91, 18.3, 26.73], [1.94, 19.91, 27.57], [3.02, 6.45, 52.8], [1.12, 5.29, 51.74], [1.12, 5.18, 49.46], [3.01, 6.35, 48.02], [3.01, 4.11, 46.58], [1.12, 7.48, 44.29], [3.02, 6.31, 43.24], [3.02, 4.12, 39.88], [3.02, 6.37, 38.83], [3.01, 6.32, 36.54], [1.12, 7.49, 35.1], [1.11, 5.25, 33.66], [1.07, 5.13, 31.38], [1.17, 7.38, 30.27], [1.12, 3.03, 52.8], [3.02, 1.88, 51.74], [3.01, 1.77, 49.46], [1.12, 2.94, 48.02], [1.12, 0.7, 46.58], [3.01, 4.06, 44.29], [1.12, 2.9, 43.24], [1.12, 0.71, 39.88], [1.12, 2.96, 38.83], [1.12, 2.9, 36.54], [3.01, 4.08, 35.1], [3.0, 1.83, 33.7], [2.93, 1.72, 31.42], [2.95, 3.96, 30.37], [3.02, 20.1, 52.8], [1.12, 18.95, 51.74], [1.12, 18.84, 49.46], [3.01, 20.01, 48.02], [3.01, 17.77, 46.58], [1.12, 0.65, 44.29], [3.02, 19.97, 43.24], [3.02, 17.78, 39.88], [3.02, 20.03, 38.83], [3.01, 19.97, 36.54], [1.12, 0.66, 35.1], [1.12, 18.9, 33.63], [1.07, 18.81, 31.35], [1.03, 0.6, 30.34], [1.12, 16.69, 52.8], [3.02, 15.53, 51.74], [3.01, 15.42, 49.46], [1.12, 16.59, 48.02], [1.12, 14.35, 46.58], [3.01, 17.72, 44.29], [1.12, 16.56, 43.24], [1.12, 14.36, 39.88], [1.12, 16.61, 38.83], [1.12, 16.56, 36.54], [3.01, 17.73, 35.1], [3.03, 15.49, 33.66], [3.06, 15.37, 31.37], [2.97, 17.63, 30.29], [3.02, 13.28, 52.8], [1.12, 12.12, 51.74], [1.12, 12.01, 49.46], [3.01, 13.18, 48.02], [3.01, 10.94, 46.58], [1.12, 14.3, 44.29], [3.02, 13.14, 43.24], [3.02, 10.95, 39.88], [3.02, 13.2, 38.83], [3.01, 13.14, 36.54], [1.12, 14.32, 35.1], [1.13, 12.07, 33.68], [1.2, 11.97, 31.4], [1.19, 14.21, 30.34], [1.12, 9.86, 52.8], [3.02, 8.7, 51.74], [3.01, 8.6, 49.46], [1.12, 9.77, 48.02], [1.12, 7.53, 46.58], [3.01, 10.89, 44.29], [1.12, 9.73, 43.24], [1.12, 7.53, 39.88], [1.12, 9.79, 38.83], [1.12, 9.73, 36.54], [3.01, 10.9, 35.1], [3.02, 8.66, 33.62], [3.06, 8.57, 31.33], [3.1, 10.84, 30.31]], "largest_force_eV_per_A": 0.038}, "notes_on_the_results": {"warnings": ["In r²SCAN's narrower gaps the two crystals' bands overlap, so charge that passes between them may make the offsets too small."]}, "run_times": ["structure search with the learned potential PET-MAD and D3 (228 atoms): 469 s on 16 vCPUs (AMD EPYC).", "r²SCAN+rVV10 potentials and edges of a bulk crystal in our DFT code, 2 runs (6 to 7 atoms): 7 to 10 s each on 16 vCPUs (AMD EPYC, Intel Xeon).", "HSE06 band edges of a bulk crystal in our DFT code, 2 runs (6 to 7 atoms): 8 to 10 s each on 16 vCPUs (AMD EPYC).", "r²SCAN+rVV10 relaxation of a slab in our DFT code, 3 runs (84 to 228 atoms): 37 to 965 s each on 16 vCPUs (AMD EPYC).", "r²SCAN+rVV10 single point of a slab in our DFT code, 3 runs (84 to 228 atoms): 39 to 875 s each on 16 vCPUs (AMD EPYC, Intel Xeon)."]}